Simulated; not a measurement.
{"formula": "LaRhPtGe2", "space_group": "P4/nmm", "property": "plasma frequency and Fermi velocity", "method": {"name": "r²SCAN", "program": "The DFT code and BoltzTraP2 26.3.1", "known_error": "In our tests on 28 metals, its plasma frequencies missed the measured ones by 13% in the median and were mostly too high, most of all in the magnets Fe and FeSn, at 1.7 and 2.6 times the measured."}, "notes": ["BoltzTraP2 interpolated the bands from 126 irreducible k-points. The sums over the Fermi surface are at 300 K, without spin–orbit coupling. The plasma frequency is Drude's, unscreened. All electrons are taken to have one mean free path λ, which isn't calculated. Correlations that make electrons heavier are left out."], "structure": {"origin_choice": 2, "cell": {"a": 4.311, "c": 10.227}, "sites": [["La", "2c", 0.25, 0.25, 0.2539], ["Rh", "2a", 0.75, 0.25, 0], ["Pt", "2c", 0.25, 0.25, 0.6289], ["Ge", "2b", 0.75, 0.25, 0.5], ["Ge", "2c", 0.25, 0.25, 0.8761]], "relaxed_in": "r²SCAN", "starting_structure": "a guess, made by putting other elements into another crystal's structure, and relaxing or resizing it with learned potentials"}, "values": {"plasma_frequency_eV": 3.89, "rms_fermi_velocity_1e5_m_per_s": 5.35, "resistivity_times_mean_free_path_1e-16_ohm_m2": 17.7, "lowest_plasma_frequency_eV": 1.45, "highest_plasma_frequency_eV": 4.65, "resistivity_times_mean_free_path_along_best_axis_1e-16_ohm_m2": 12.4, "resistivity_times_mean_free_path_along_worst_axis_1e-16_ohm_m2": 128}, "ground_state": {"method": "r²SCAN", "program": "dft", "energy_above_hull_meV_per_atom": 0, "magnetic_order": "none"}, "notes_on_the_results": {"notes": ["The plasma frequency is 4.65 eV in the ab plane and 1.45 along c, with a root mean square of 3.89. On their own k-mesh, these sums have 0.38 states per eV and atom at the Fermi level.", "The resistivity times λ is 12.4 × 10⁻¹⁶ Ω m² in the ab plane and 128 along c, with a harmonic mean of 17.7."]}, "run_times": {"this_property": ["r²SCAN single point with band energies (10 atoms, 256 k-points, bands at 50 k-points): 20 s on 4 vCPUs (AMD EPYC).", "r²SCAN single point with band energies, 2 runs (10 atoms, 256 k-points): 9 s (bands at 126 k-points) and 20 s (bands at 320 k-points) on 16 vCPUs (AMD EPYC).", "BoltzTraP2, band interpolation and Boltzmann transport, 2 runs (10 atoms, 7 bands): 3 s (50 irreducible k-points) and 3 s (126 irreducible k-points) on 4 vCPUs (AMD EPYC).", "Together these used 9.5 vCPU-minutes."]}}